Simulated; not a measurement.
{"series": "Adsorption of compounds of B on Si₀.₅Ge₀.₅(100)-(2×1), with one H on each dimer atom", "what_changes": "the ligands", "about": "These values are gathered from the members' own records, and the series may have further members that aren't given here. A pair of members is compared in the methods that have both. The methods disagree on it if two put it in opposite orders, each by more than any stated margin, and it's otherwise too close to tell if one is within that margin. Signs are counted likewise. A percentage is null where the mean size is within the margin. Agreement between methods doesn't show that they're right.", "quantities": [{"quantity": "adsorption energy, in eV", "methods_and_checks": ["Plane-wave PAW DFT, with one adsorbate in a periodic slab's cell. A learned potential proposed the poses, r²SCAN+rVV10 relaxed the best, and the other functionals took its lowest structure, which they relaxed again on metals and left as it was elsewhere, so another form may be lower in them. Each value is for the lowest structure found in which the adsorbate stays whole, counted from the clean slab and the free adsorbate, and is negative for binding. A member that reacted in every start, or in effect in its lowest structure, is missing. Reactions weren't searched for and no barrier was calculated, so a member with no remark on a lower product may be only metastable too. Members can also differ in their cell, as each one's coverage shows, and unlike surfaces in their slab's thickness and in how fully they're ended."], "members": [{"member": "BH3", "note": "0.8 per nm²; B bonded to the surface's H at 1.31 Å; counted from the monomer, though its vapour can be largely dimers; its class is unchecked against measurements", "r²SCAN+rVV10": -0.89, "rev-vdW-DF2": -0.84, "RPBE-D3": -0.81, "HSE06-D3": -0.95, "ωB97M-V": -0.71}, {"member": "BF3", "note": "0.8 per nm²; no bond to the surface; its class is unchecked against measurements", "r²SCAN+rVV10": -0.23, "rev-vdW-DF2": -0.18, "RPBE-D3": -0.15, "HSE06-D3": -0.2, "ωB97M-V": -0.23}, {"member": "BCl3", "note": "0.8 per nm²; no bond to the surface; its class is unchecked against measurements", "r²SCAN+rVV10": -0.29, "rev-vdW-DF2": -0.27, "RPBE-D3": -0.28, "HSE06-D3": -0.39, "ωB97M-V": -0.36}, {"member": "BMe3", "note": "0.8 per nm²; no bond to the surface; its class is unchecked against measurements", "r²SCAN+rVV10": -0.3, "rev-vdW-DF2": -0.28, "RPBE-D3": -0.27, "HSE06-D3": -0.38, "ωB97M-V": -0.38}], "agreement": {"margin": 0.05, "all methods": {"on_each_member's_sign": {"agree": 4, "disagree": 0}, "on_each_pair's_order": {"agree": 5, "disagree": 0, "too_close_to_tell": 1}}, "rev-vdW-DF2 against r²SCAN+rVV10": {"on_each_member's_sign": {"agree": 4, "disagree": 0}, "on_each_pair's_order": {"agree": 5, "disagree": 0, "too_close_to_tell": 1}, "mean_difference": 0.035, "mean_absolute_difference_as_percent_of_the_mean_size": 8.2, "mean_absolute_difference_in_changes_between_members_as_percent_of_their_mean_size": 6.0}, "RPBE-D3 against r²SCAN+rVV10": {"on_each_member's_sign": {"agree": 4, "disagree": 0}, "on_each_pair's_order": {"agree": 5, "disagree": 0, "too_close_to_tell": 1}, "mean_difference": 0.05, "mean_absolute_difference_as_percent_of_the_mean_size": 11.7, "mean_absolute_difference_in_changes_between_members_as_percent_of_their_mean_size": 13.1}, "HSE06-D3 against r²SCAN+rVV10": {"on_each_member's_sign": {"agree": 4, "disagree": 0}, "on_each_pair's_order": {"agree": 5, "disagree": 0, "too_close_to_tell": 1}, "mean_difference": -0.0525, "mean_absolute_difference_as_percent_of_the_mean_size": 15.8, "mean_absolute_difference_in_changes_between_members_as_percent_of_their_mean_size": 20.6}, "ωB97M-V against r²SCAN+rVV10": {"on_each_member's_sign": {"agree": 4, "disagree": 0}, "on_each_pair's_order": {"agree": 5, "disagree": 0, "too_close_to_tell": 1}, "mean_difference": 0.0075, "mean_absolute_difference_as_percent_of_the_mean_size": 19.3, "mean_absolute_difference_in_changes_between_members_as_percent_of_their_mean_size": 42.7}}}]}